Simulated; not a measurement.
{"property": "local vibrational modes of a defect", "host": "zinc-blende InP", "formula": "InP", "defect": "an interstitial P", "symbol": "P_i", "charge": "+1", "space_group_of_the_host": "F-43m", "series": ["Local modes of an interstitial atom in zinc-blende InP", "Local modes of P_i in zinc-blende InP, by charge", "Local modes of P_i(+1) across hosts"], "method": "Every value is calculated by DFT, and not measured, in the plane-wave PAW program VASP 6.6.1, and is in the meta-GGA r²SCAN unless it's under another method's name. The cell has 64 sites, on the lattice of r²SCAN in our DFT code, with a shifted 2×2×2 k-mesh, a cutoff of 500 eV and the PAW files In_d and P_GW. Its charge has a uniform background, and its forces no correction for that. Each run began with a rough one in PBEsol, from neutral atoms, whose mismatch in charge can set off a BRMIX warning there. The form and spin that it starts from were the lowest at this charge in HSE06, in a search of many sites, shapes and spins in our DFT code, in which this charge is stable for some Fermi levels. That leaves out states whose carrier spreads into the host's bands. Such a search misses a lower form in about 4% of cases. r²SCAN relaxed that start, and moved the light atom (P#1) by ±0.02 Å along three axes. The other force constants began as the perfect supercell's in r²SCAN, with guessed springs for new bonds. Those that a local mode needs were then calculated, by further moves along it, until at least 95% of it lay along calculated moves. That analysis is by our own code. To compare methods, r²SCAN, the screened hybrid HSE06 and the GGAs PBEsol and RPBE were each set to relax the defect in a cell of 64 sites with one k-point, and to move it there along the highest of those modes, up to three (only the highest of a degenerate set), allowing for a small change in their shape. All keep that one lattice. Each method's own would change its values. There is no dispersion term, spin–orbit coupling, temperature or zero-point expansion of the lattice.", "lab_check": "For modes of heavier atoms, r²SCAN passed a check against 45 measured lines in semiconductors, with none in an oxide. It found no mode for one. Its harmonic values of the rest were 2.0% off on average and 9% at worst, and its changes between defects in one host were 8% off, with the right sign in 269 of the 270 that were over 3%. HSE06 was about 2% off, and PBEsol and RPBE 3 to 4% too low. Over both H and heavier atoms, 45 isotope shifts were 4.6% off. Most of the measured lines were read in abstracts, reviews and tables, and no mode in a gap of the host's bands was among them.", "known_error": "No larger cell was tried in this host. In silicon, a cell of this size with this k-mesh mostly gave wavenumbers up to 3% lower than one of 216 sites, and another structure for H beside Pt or Ag. Harder PAW files at 950 eV changed 115 defects' modes by 0.5% on average and 7% at most. Moving every atom changed three defects' by at most 0.2%. A mode near a band's edge can count as local in one cell and not in another, and one can be missed if it's weakly localised, above all in a gap, or if it lies mostly on a displaced neighbour. Under 1,000 cm⁻¹ HSE06's values, which come from its forces, are now and then rough. ", "definitions": "A local mode here lies outside the perfect crystal's phonon bands (over 1% above their top, or in a gap and 2.5% clear of them), and has at least 30% of its kinetic energy on the light atoms and their neighbours. The defect's other atoms may have modes of their own, which are given apart, and only where they were calculated and lie over 2% above the bands. The point group is that of the atoms within about 3 Å of the defect, to 0.05 Å. Modes that it makes degenerate are given as one, at their mean, since the cell's shape and its k-points can split them, and can lower the point group too. Wavenumbers are harmonic unless they're called anharmonic, and are for each element's commonest isotope. Whether a mode shows in infrared absorption or Raman scattering isn't calculated. A light atom's force constants and own wavenumbers are with every other atom held, along its three principal axes, and aren't lines of a spectrum. Its quartiles are those of the wavenumbers among which its kinetic energy along that axis is shared once all atoms move. Inside the host's bands these are rough, since they rest mostly on the perfect crystal's force constants, and are no sharp lines. A small v is a vacancy.", "notes": ["In the run with a net spin of 2 μB the energy stopped changing before the density was self-consistent, so that energy is rough."], "structure_in_r²SCAN": {"shape": "One P lies between the sites, with 2 P at 2.23 Å and 1 In at 2.44 Å. One In lies between the sites, with 3 P at 2.44 to 2.46 Å. A 4-fold site of In is empty, 1.53 Å from the P and 1.06 Å from the In. Those two atoms are 2.44 Å apart.", "point_group": "Cs", "atoms_Å": {"P#1": "0.000 0.000 0.000", "P#2": "-2.023 -0.468 0.804", "P#3": "0.804 -0.468 -2.024", "In#4": "-0.532 2.317 -0.533", "P#5": "3.775 -0.170 -4.994", "In#6": "-0.697 -1.787 -3.605", "In#7": "2.448 -1.851 -0.593", "P#8": "-4.993 -0.171 3.775", "In#9": "-0.592 -1.852 2.447", "In#10": "-3.604 -1.786 -0.698", "P#11": "1.085 3.219 1.085"}, "largest_force_left_eV/Å": 0.008}, "electrons_in_r²SCAN": {"net_spin_μB": 0, "least_gap_within_one_spin_at_the_k_point_eV": 1.4, "energies_of_other_net_spins_above_it_unrelaxed_with_64_sites_and_one_k_point_eV": {"2 μB": 1.35}}, "top_of_the_host's_phonon_bands_in_r²SCAN": "341 cm⁻¹, from the force constants of a perfect cell of 216 sites. Those lack the long-range field of the longest longitudinal optical waves, which may lie higher, or in a gap. Without that field a gap among the optical bands can also close, and a mode in it then isn't listed.", "local_modes": [{"r²SCAN_wavenumber_cm⁻¹": 433, "degeneracy": 1, "lies": "27% above the host's phonon bands", "shares_of_its_kinetic_energy": {"P#1": 0.52, "P#3": 0.24, "P#2": 0.23}, "moves_for_a_longest_of_1": {"P#1": "-0.71 0.00 0.71", "P#2": "0.63 0.18 -0.11", "P#3": "0.10 -0.19 -0.64"}, "changes_of_bonds_with_those_moves": {"P#1–P#2": -1.55, "P#1–P#3": 1.56}, "direction_of_P#1's_move": "0° from a ⟨110⟩ direction", "by_method_with_64_sites_and_one_k_point_cm⁻¹": {"r²SCAN": 434, "HSE06": 447, "PBEsol": 424, "RPBE": 438}, "methods'_range_as_%_of_their_mean": 5.3}, {"r²SCAN_wavenumber_cm⁻¹": 402, "degeneracy": 1, "lies": "18% above the host's phonon bands", "shares_of_its_kinetic_energy": {"P#2": 0.31, "P#3": 0.3, "P#1": 0.29, "In#4": 0.03}, "moves_for_a_longest_of_1": {"P#1": "0.44 0.75 0.43", "P#2": "-0.92 -0.31 -0.25", "P#3": "-0.21 -0.32 -0.90", "In#4": "0.09 -0.08 0.10", "In#6": "0.06 0.04 0.05", "In#10": "0.05 0.04 0.06", "P#11": "-0.12 -0.14 -0.13"}, "changes_of_bonds_with_those_moves": {"P#1–P#2": 1.21, "P#1–P#3": 1.19, "P#1–In#4": -0.64}, "direction_of_P#1's_move": "16° from a ⟨111⟩ direction", "by_method_with_64_sites_and_one_k_point_cm⁻¹": {"r²SCAN": 399, "HSE06": 405, "PBEsol": 381, "RPBE": 394}, "methods'_range_as_%_of_their_mean": 6.1}, {"r²SCAN_wavenumber_cm⁻¹": 375, "degeneracy": 1, "lies": "10% above the host's phonon bands", "motion": "It's mostly a motion of other atoms, with under a tenth of its kinetic energy on P#1.", "shares_of_its_kinetic_energy": {"In#4": 0.18, "P#11": 0.09, "P#1": 0.08, "P#2": 0.04, "P#3": 0.04}, "moves_for_a_longest_of_1": {"P#1": "0.47 -0.63 0.47", "P#2": "-0.61 -0.28 -0.17", "P#3": "-0.14 -0.29 -0.59", "In#4": "-0.49 0.22 -0.49", "P#5": "-0.04 -0.04 0.03", "In#6": "0.04 0.04 0.03", "P#8": "0.03 -0.06 -0.05", "In#10": "0.03 0.04 0.04", "P#11": "0.62 0.51 0.59"}, "changes_of_bonds_with_those_moves": {"P#1–P#2": 0.67, "P#1–P#3": 0.67, "P#1–In#4": 1.23}, "by_method_with_64_sites_and_one_k_point_cm⁻¹": {"r²SCAN": 374, "HSE06": 379, "PBEsol": 360, "RPBE": 367}, "methods'_range_as_%_of_their_mean": 5.2}, {"r²SCAN_wavenumber_cm⁻¹": 286, "degeneracy": 1, "lies": "in the gap between the host's phonon bands, from 179 to 295 cm⁻¹", "motion": "It's mostly a motion of other atoms, with under a tenth of its kinetic energy on P#1.", "shares_of_its_kinetic_energy": {"P#3": 0.28, "P#2": 0.24, "P#8": 0.13, "P#5": 0.11}, "moves_for_a_longest_of_1": {"P#1": "0.17 0.06 0.19", "P#2": "-0.28 0.22 0.86", "P#3": "0.91 0.30 -0.27", "P#5": "0.38 0.22 -0.44", "In#6": "-0.10 -0.07 -0.05", "In#7": "-0.04 0.00 -0.03", "P#8": "-0.51 0.19 0.42", "In#9": "-0.03 0.02 -0.03", "In#10": "-0.04 -0.06 -0.09", "P#11": "-0.06 0.13 -0.08"}, "changes_of_bonds_with_those_moves": {"P#1–P#2": 0.61, "P#1–P#3": 0.64}}, {"r²SCAN_wavenumber_cm⁻¹": 269, "degeneracy": 1, "lies": "in the gap between the host's phonon bands, from 179 to 295 cm⁻¹", "motion": "It's mostly a motion of other atoms, with under a tenth of its kinetic energy on P#1.", "shares_of_its_kinetic_energy": {"P#2": 0.39, "P#3": 0.38, "In#7": 0.03, "In#9": 0.03, "P#5": 0.03}, "moves_for_a_longest_of_1": {"P#1": "-0.06 0.00 0.04", "P#2": "-0.33 0.94 -0.02", "P#3": "0.08 -0.94 0.32", "P#5": "0.14 -0.07 -0.21", "In#6": "0.02 0.06 0.02", "In#7": "-0.07 0.09 -0.09", "P#8": "0.18 0.03 -0.10", "In#9": "0.08 -0.09 0.08", "In#10": "-0.02 -0.07 -0.03", "P#11": "-0.05 0.03 0.03"}}, {"r²SCAN_wavenumber_cm⁻¹": 257, "degeneracy": 1, "lies": "in the gap between the host's phonon bands, from 179 to 295 cm⁻¹", "motion": "It's mostly a motion of other atoms, with under a tenth of its kinetic energy on P#1.", "shares_of_its_kinetic_energy": {"P#2": 0.39, "P#3": 0.38, "In#9": 0.07, "In#7": 0.06, "P#1": 0.02}, "moves_for_a_longest_of_1": {"P#1": "-0.12 -0.15 -0.13", "P#2": "-0.33 0.88 -0.33", "P#3": "-0.32 0.87 -0.33", "P#5": "-0.02 -0.07 0.03", "In#7": "0.13 -0.13 0.11", "P#8": "0.00 -0.07 -0.01", "In#9": "0.11 -0.13 0.13"}, "changes_of_bonds_with_those_moves": {"P#1–P#3": -0.11, "P#1–In#4": 0.12}}, {"r²SCAN_wavenumber_cm⁻¹": 196, "degeneracy": 1, "lies": "in the gap between the host's phonon bands, from 179 to 295 cm⁻¹", "shares_of_its_kinetic_energy": {"P#1": 0.52, "P#3": 0.1, "P#2": 0.09, "In#6": 0.08, "In#10": 0.07}, "moves_for_a_longest_of_1": {"P#1": "-0.66 -0.31 -0.69", "P#2": "-0.35 -0.19 0.15", "P#3": "0.16 -0.19 -0.38", "In#4": "0.03 0.05 0.03", "In#6": "0.03 0.10 0.17", "In#7": "0.02 0.01 -0.05", "In#9": "-0.05 0.02 0.03", "In#10": "0.16 0.09 0.02", "P#11": "-0.01 -0.10 -0.01"}, "direction_of_P#1's_move": "17° from a ⟨111⟩ direction"}], "modes_above_the_bands_on_the_defect's_other_atoms": [{"r²SCAN_wavenumber_cm⁻¹": 351, "atom_with_the_largest_share": "P (13%), 7.0 Å from the nearest light atom, with In at 2.51 Å, In at 2.53 Å, In at 2.55 Å and In at 2.56 Å"}, {"r²SCAN_wavenumber_cm⁻¹": 350, "atom_with_the_largest_share": "P (13%), 7.9 Å from the nearest light atom, with In at 2.52 Å, In at 2.53 Å, In at 2.55 Å and In at 2.56 Å"}, {"r²SCAN_wavenumber_cm⁻¹": 349, "atom_with_the_largest_share": "P (11%), 5.5 Å from the nearest light atom, with In at 2.52 Å, In at 2.53 Å, In at 2.55 Å and In at 2.55 Å"}], "light_atoms_in_r²SCAN": [{"atom": "P#1", "neighbours_Å": {"P#2": 2.227, "P#3": 2.227, "In#4": 2.437}, "principal_axes": [{"axis": "0.71 0.01 -0.71", "force_constant_eV/Å²": 12.6, "own_wavenumber_cm⁻¹": 333, "quartiles_cm⁻¹": [150, 430, 430]}, {"axis": "0.14 -0.98 0.12", "force_constant_eV/Å²": 11.7, "own_wavenumber_cm⁻¹": 320, "quartiles_cm⁻¹": [330, 340, 350]}, {"axis": "0.69 0.19 0.70", "force_constant_eV/Å²": 7.62, "own_wavenumber_cm⁻¹": 259, "quartiles_cm⁻¹": [200, 200, 320]}]}], "bonds_by_method_with_64_sites_and_one_k_point_Å": {"mean from P#1 to P#2 and P#3": {"r²SCAN": 2.225, "HSE06": 2.228, "PBEsol": 2.234, "RPBE": 2.23}}, "host_crystal": {"primitive_cell_Å": ["2.9534 -2.9534 0.0000", "-2.9534 0.0000 -2.9533", "2.9534 2.9534 0.0000"], "supercell_matrices": {"64 sites": [[-2, -4, -2], [-2, 0, 2], [-2, 0, -2]]}}, "run_times": ["r²SCAN relaxation, force constants and local modes, in VASP, in the small cell, on a 2×2×2 k-mesh (65 atoms): 22,360 s on 32 vCPUs (AMD EPYC).", "r²SCAN relaxation and displacements, in VASP, in the small cell (65 atoms): 1,256 s on 16 vCPUs (AMD EPYC).", "HSE06 relaxation and displacements, in VASP, in the small cell (65 atoms): 4,022 s on 32 vCPUs (AMD EPYC).", "PBEsol relaxation and displacements, in VASP, in the small cell (65 atoms): 1,161 s on 16 vCPUs (AMD EPYC).", "RPBE relaxation and displacements, in VASP, in the small cell (65 atoms): 875 s on 16 vCPUs (AMD EPYC).", "r²SCAN single point at another spin, in VASP, in the small cell (65 atoms): 197 s on 16 vCPUs (AMD EPYC)."]}